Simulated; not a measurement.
{"series": "added HCl, on bare tetragonal SrTiO₃(001), TiO₂-ended", "what_changes": "the coverage", "about": "These values are gathered from the members' own records, and the series may have further members that aren't given here. A pair of members is compared in the methods that have both. The methods disagree on it if two put it in opposite orders, each by more than any stated margin, and it's otherwise too close to tell if one is within that margin. Signs are counted likewise. A percentage is null where the mean size is within the margin. Agreement between methods doesn't show that they're right.", "quantities": [{"quantity": "the mean energy of HCl(g) → HCl(surface, split or whole), in eV", "methods_and_checks": ["r²SCAN+rVV10, on the lowest structures that a search on learned potentials and DFT's relaxations found. A mean or a change counts from the starting surface. RPBE, rev-vdW-DF2 and HSE06 are single points on the r²SCAN+rVV10 structures and lattice, and of those only rev-vdW-DF2 has dispersion. The cell keeps the untreated lattice, so a modified layer can be strained. Energies have no zero-point, thermal or spin–orbit terms, and none is a barrier. These values haven't been checked against measurements."], "members": [{"member": "0.8 per nm², or 1/4 for each (1×1) cell of the unreconstructed face (a tetragonal cell, with twice the cubic one's area)", "note": "The added atoms lie on the surface, and break none of its back bonds. Still whole: 0 of the 1 HCl.", "r²SCAN+rVV10": -1.94, "RPBE": -1.38, "rev-vdW-DF2": -1.73, "HSE06": -1.74}, {"member": "2.5 per nm², or 3/4 for each (1×1) cell of the unreconstructed face (a tetragonal cell, with twice the cubic one's area)", "note": "Back bonds broken in the cell: 4. Added atoms that lie beneath a neighbour, other than H on N, O or a halogen: 0. Still whole: 0 of the 3 HCl. New bonds among the surface's own atoms: 1 Ti–O. A structure with no broken back bond, and no added atom beneath a neighbour, is within 0.01 eV for each added atom, which is too near to rank. Formed, and still on the surface: 1 H₂O (1 bonded to an atom of the surface).", "r²SCAN+rVV10": -1.84, "RPBE": -1.2, "rev-vdW-DF2": -1.64, "HSE06": -1.62}, {"member": "5.0 per nm², or 3/2 for each (1×1) cell of the unreconstructed face (a tetragonal cell, with twice the cubic one's area)", "note": "Back bonds broken in the cell: 10. Added atoms that lie beneath a neighbour, other than H on N, O or a halogen: 0. Atoms other than H, N, O, S and halogens that lie over 1.2 Å from the starting places that they best match: 2 Sr (up to 3.9 Å; 2 lifted by over 1.5 Å, and at most 3.9). Still whole: 0 of the 6 HCl.", "r²SCAN+rVV10": -1.78, "RPBE": -1.28, "rev-vdW-DF2": -1.58, "HSE06": -1.62}, {"member": "7.4 per nm², or 9/4 for each (1×1) cell of the unreconstructed face (a tetragonal cell, with twice the cubic one's area)", "note": "Back bonds broken in the cell: 8. Added atoms that lie beneath a neighbour, other than H on N, O or a halogen: 0. Atoms other than H, N, O, S and halogens that lie over 1.2 Å from the starting places that they best match: 2 Sr (up to 4.0 Å; 2 lifted by over 1.5 Å, and at most 4.0). Still whole: 1 of the 9 HCl.", "r²SCAN+rVV10": -1.55, "RPBE": -0.96, "rev-vdW-DF2": -1.36, "HSE06": -1.33}, {"member": "9.9 per nm², or 3 for each (1×1) cell of the unreconstructed face (a tetragonal cell, with twice the cubic one's area)", "note": "Back bonds broken in the cell: 13. Added atoms that lie beneath a neighbour, other than H on N, O or a halogen: 4. Atoms other than H, N, O, S and halogens that lie over 1.2 Å from the starting places that they best match: 2 Sr (up to 5.5 Å; 2 lifted by over 1.5 Å, and at most 5.5). Still whole: 3 of the 12 HCl.", "r²SCAN+rVV10": -1.28, "RPBE": -0.79, "rev-vdW-DF2": -1.13, "HSE06": -1.09}, {"member": "14.9 per nm², or 9/2 for each (1×1) cell of the unreconstructed face (a tetragonal cell, with twice the cubic one's area)", "note": "Back bonds broken in the cell: 56. Added atoms that lie beneath a neighbour, other than H on N, O or a halogen: 6. Atoms other than H, N, O, S and halogens that lie over 1.2 Å from the starting places that they best match: 4 Sr (up to 4.3 Å; 2 lifted by over 1.5 Å, and at most 3.7) and 8 Ti (up to 4.2 Å; 8 lifted by over 1.5 Å, and at most 4.1). With so many moved, another matching of the atoms could give far fewer broken and new bonds. Still whole: 0 of the 18 HCl. New bonds among the surface's own atoms: 4 Sr–O and 6 Ti–O. Formed, and still on the surface: 4 H₂O (4 bonded to an atom of the surface).", "r²SCAN+rVV10": -1.03, "RPBE": -0.65, "rev-vdW-DF2": -0.92, "HSE06": -0.87}], "agreement": {"margin": 0.03, "all methods": {"on_each_member's_sign": {"agree": 6, "disagree": 0}, "on_each_pair's_order": {"agree": 14, "disagree": 1}}, "RPBE against r²SCAN+rVV10": {"on_each_member's_sign": {"agree": 6, "disagree": 0}, "on_each_pair's_order": {"agree": 14, "disagree": 1}, "mean_difference": 0.527, "mean_absolute_difference_as_percent_of_the_mean_size": 33.5, "mean_absolute_difference_in_changes_between_members_as_percent_of_their_mean_size": 25.7}, "rev-vdW-DF2 against r²SCAN+rVV10": {"on_each_member's_sign": {"agree": 6, "disagree": 0}, "on_each_pair's_order": {"agree": 15, "disagree": 0}, "mean_difference": 0.177, "mean_absolute_difference_as_percent_of_the_mean_size": 11.3, "mean_absolute_difference_in_changes_between_members_as_percent_of_their_mean_size": 10.2}, "HSE06 against r²SCAN+rVV10": {"on_each_member's_sign": {"agree": 6, "disagree": 0}, "on_each_pair's_order": {"agree": 14, "disagree": 0, "too_close_to_tell": 1}, "mean_difference": 0.192, "mean_absolute_difference_as_percent_of_the_mean_size": 12.2, "mean_absolute_difference_in_changes_between_members_as_percent_of_their_mean_size": 7.6}}}, {"quantity": "the rise of the vacuum level over the slab's inside, in eV", "methods_and_checks": [{"for": ["0.8 per nm², or 1/4 for each (1×1) cell of the unreconstructed face (a tetragonal cell, with twice the cubic one's area)"], "about": "r²SCAN+rVV10, on the lowest structures that a search on learned potentials and DFT's relaxations found. A mean or a change counts from the starting surface. RPBE, rev-vdW-DF2 and HSE06 are single points on the r²SCAN+rVV10 structures and lattice, and of those only rev-vdW-DF2 has dispersion. The cell keeps the untreated lattice, so a modified layer can be strained. Energies have no zero-point, thermal or spin–orbit terms, and none is a barrier. These values haven't been checked against measurements."}, {"for": ["2.5 per nm², or 3/4 for each (1×1) cell of the unreconstructed face (a tetragonal cell, with twice the cubic one's area)", "5.0 per nm², or 3/2 for each (1×1) cell of the unreconstructed face (a tetragonal cell, with twice the cubic one's area)", "7.4 per nm², or 9/4 for each (1×1) cell of the unreconstructed face (a tetragonal cell, with twice the cubic one's area)", "9.9 per nm², or 3 for each (1×1) cell of the unreconstructed face (a tetragonal cell, with twice the cubic one's area)", "14.9 per nm², or 9/2 for each (1×1) cell of the unreconstructed face (a tetragonal cell, with twice the cubic one's area)"], "about": "r²SCAN+rVV10, on the lowest structures that a search on learned potentials and DFT's relaxations found. A mean or a change counts from the starting surface. RPBE, rev-vdW-DF2 and HSE06 are single points on the r²SCAN+rVV10 structures and lattice, and of those only rev-vdW-DF2 has dispersion. The cell keeps the untreated lattice, so a modified layer can be strained. Energies have no zero-point, thermal or spin–orbit terms, and none is a barrier. These values haven't been checked against measurements. A rebuilt layer's shift of levels depends on the structure that its search ended in, which all the methods share. In 76 such layers a second search moved it by a mean 22% (0.24 eV) in r²SCAN+rVV10, and by up to 2 eV, with a change of sign. It moved 78 plain overlayers' shifts by a mean 4%, and seven of those by 0.05 to 0.5 eV."}], "members": [{"member": "0.8 per nm², or 1/4 for each (1×1) cell of the unreconstructed face (a tetragonal cell, with twice the cubic one's area)", "r²SCAN+rVV10": 0.59, "RPBE": 0.6, "rev-vdW-DF2": 0.54, "HSE06": 0.62}, {"member": "2.5 per nm², or 3/4 for each (1×1) cell of the unreconstructed face (a tetragonal cell, with twice the cubic one's area)", "r²SCAN+rVV10": 1.0, "RPBE": 1.02, "rev-vdW-DF2": 0.91, "HSE06": 1.06}, {"member": "5.0 per nm², or 3/2 for each (1×1) cell of the unreconstructed face (a tetragonal cell, with twice the cubic one's area)", "r²SCAN+rVV10": 0.91, "RPBE": 0.99, "rev-vdW-DF2": 0.84, "HSE06": 0.94}, {"member": "7.4 per nm², or 9/4 for each (1×1) cell of the unreconstructed face (a tetragonal cell, with twice the cubic one's area)", "r²SCAN+rVV10": 0.92, "RPBE": 0.99, "rev-vdW-DF2": 0.81, "HSE06": 0.97}, {"member": "9.9 per nm², or 3 for each (1×1) cell of the unreconstructed face (a tetragonal cell, with twice the cubic one's area)", "r²SCAN+rVV10": 1.73, "RPBE": 1.75, "rev-vdW-DF2": 1.55, "HSE06": 1.81}, {"member": "14.9 per nm², or 9/2 for each (1×1) cell of the unreconstructed face (a tetragonal cell, with twice the cubic one's area)", "r²SCAN+rVV10": 2.45, "RPBE": 2.48, "rev-vdW-DF2": 2.26, "HSE06": 2.54}], "agreement": {"margin": 0.03, "all methods": {"on_each_member's_sign": {"agree": 6, "disagree": 0}, "on_each_pair's_order": {"agree": 12, "disagree": 0, "too_close_to_tell": 3}}, "RPBE against r²SCAN+rVV10": {"on_each_member's_sign": {"agree": 6, "disagree": 0}, "on_each_pair's_order": {"agree": 12, "disagree": 0, "too_close_to_tell": 3}, "mean_difference": 0.0383, "mean_absolute_difference_as_percent_of_the_mean_size": 3.0, "mean_absolute_difference_in_changes_between_members_as_percent_of_their_mean_size": 4.3}, "rev-vdW-DF2 against r²SCAN+rVV10": {"on_each_member's_sign": {"agree": 6, "disagree": 0}, "on_each_pair's_order": {"agree": 14, "disagree": 0, "too_close_to_tell": 1}, "mean_difference": -0.115, "mean_absolute_difference_as_percent_of_the_mean_size": 9.1, "mean_absolute_difference_in_changes_between_members_as_percent_of_their_mean_size": 8.9}, "HSE06 against r²SCAN+rVV10": {"on_each_member's_sign": {"agree": 6, "disagree": 0}, "on_each_pair's_order": {"agree": 14, "disagree": 0, "too_close_to_tell": 1}, "mean_difference": 0.0567, "mean_absolute_difference_as_percent_of_the_mean_size": 4.5, "mean_absolute_difference_in_changes_between_members_as_percent_of_their_mean_size": 3.9}}}, {"quantity": "the energy to take off H₂O(g), in eV", "methods_and_checks": ["r²SCAN+rVV10. Each value is one local removal from the lowest structure that a search found, with ligands from within 5 Å. What stays behind was only relaxed, so a value is an upper bound, and can jump by several eV between members with the atom that was within reach and how well its hole heals. All the methods share those structures, so their agreement doesn't make such a jump a trend in etching. None has been checked against a measurement. RPBE, rev-vdW-DF2 and HSE06 are single points on the r²SCAN+rVV10 structures and lattice, and of those only rev-vdW-DF2 has dispersion. The cell keeps the untreated lattice, so a modified layer can be strained. Energies have no zero-point, thermal or spin–orbit terms, and none is a barrier."], "members": [{"member": "2.5 per nm², or 3/4 for each (1×1) cell of the unreconstructed face (a tetragonal cell, with twice the cubic one's area)", "note": "Bonds cut: 1 Ti–O. It had 2 of its 2 ligands already.", "r²SCAN+rVV10": 1.67, "RPBE": 0.95, "rev-vdW-DF2": 1.5, "HSE06": 1.39}, {"member": "5.0 per nm², or 3/2 for each (1×1) cell of the unreconstructed face (a tetragonal cell, with twice the cubic one's area)", "note": "Bonds cut: 1 Sr–O, 2 Ti–O and 1 O–H. It had 1 of its 2 ligands, and took 1 from other atoms. With the rest in its lowest known form it would be 1.63 eV in r²SCAN+rVV10.", "r²SCAN+rVV10": 1.73, "RPBE": 0.9, "rev-vdW-DF2": 1.49, "HSE06": 1.37}, {"member": "7.4 per nm², or 9/4 for each (1×1) cell of the unreconstructed face (a tetragonal cell, with twice the cubic one's area)", "note": "Bonds cut: 1 O–H, 1 Sr–O and 2 Ti–O. It had 1 of its 2 ligands, and took 1 from other atoms.", "r²SCAN+rVV10": 2.03, "RPBE": 1.21, "rev-vdW-DF2": 1.78, "HSE06": 1.67}, {"member": "9.9 per nm², or 3 for each (1×1) cell of the unreconstructed face (a tetragonal cell, with twice the cubic one's area)", "note": "Bonds cut: 1 O–H, 1 Sr–O and 2 Ti–O. It had 1 of its 2 ligands, and took 1 from other atoms.", "r²SCAN+rVV10": 1.93, "RPBE": 1.05, "rev-vdW-DF2": 1.68, "HSE06": 1.54}, {"member": "14.9 per nm², or 9/2 for each (1×1) cell of the unreconstructed face (a tetragonal cell, with twice the cubic one's area)", "note": "Bonds cut: 1 Ti–O. It had 2 of its 2 ligands already.", "r²SCAN+rVV10": 0.98, "RPBE": 0.12, "rev-vdW-DF2": 0.79, "HSE06": 0.61}], "agreement": {"margin": 0.03, "all methods": {"on_each_member's_sign": {"agree": 5, "disagree": 0}, "on_each_pair's_order": {"agree": 9, "disagree": 1}}, "RPBE against r²SCAN+rVV10": {"on_each_member's_sign": {"agree": 5, "disagree": 0}, "on_each_pair's_order": {"agree": 9, "disagree": 1}, "mean_difference": -0.822, "mean_absolute_difference_as_percent_of_the_mean_size": 49.3, "mean_absolute_difference_in_changes_between_members_as_percent_of_their_mean_size": 15.3}, "rev-vdW-DF2 against r²SCAN+rVV10": {"on_each_member's_sign": {"agree": 5, "disagree": 0}, "on_each_pair's_order": {"agree": 9, "disagree": 0, "too_close_to_tell": 1}, "mean_difference": -0.22, "mean_absolute_difference_as_percent_of_the_mean_size": 13.2, "mean_absolute_difference_in_changes_between_members_as_percent_of_their_mean_size": 9.3}, "HSE06 against r²SCAN+rVV10": {"on_each_member's_sign": {"agree": 5, "disagree": 0}, "on_each_pair's_order": {"agree": 9, "disagree": 0, "too_close_to_tell": 1}, "mean_difference": -0.352, "mean_absolute_difference_as_percent_of_the_mean_size": 21.1, "mean_absolute_difference_in_changes_between_members_as_percent_of_their_mean_size": 9.7}}}, {"quantity": "the energy to take off SrCl₂(g), in eV", "methods_and_checks": ["r²SCAN+rVV10. Each value is one local removal from the lowest structure that a search found, with ligands from within 5 Å. What stays behind was only relaxed, so a value is an upper bound, and can jump by several eV between members with the atom that was within reach and how well its hole heals. All the methods share those structures, so their agreement doesn't make such a jump a trend in etching. None has been checked against a measurement. RPBE, rev-vdW-DF2 and HSE06 are single points on the r²SCAN+rVV10 structures and lattice, and of those only rev-vdW-DF2 has dispersion. The cell keeps the untreated lattice, so a modified layer can be strained. Energies have no zero-point, thermal or spin–orbit terms, and none is a barrier."], "members": [{"member": "5.0 per nm², or 3/2 for each (1×1) cell of the unreconstructed face (a tetragonal cell, with twice the cubic one's area)", "note": "Bonds cut: 3 Sr–O, 2 Sr–Cl and 2 Ti–Cl. It had 2 of its 2 ligands already.", "r²SCAN+rVV10": 4.41, "RPBE": 2.36, "rev-vdW-DF2": 3.98, "HSE06": 3.42}, {"member": "7.4 per nm², or 9/4 for each (1×1) cell of the unreconstructed face (a tetragonal cell, with twice the cubic one's area)", "note": "Bonds cut: 2 Sr–O, 3 Sr–Cl, 1 Cl–H and 1 Ti–Cl. It had 2 of its 2 ligands already.", "r²SCAN+rVV10": 3.9, "RPBE": 1.99, "rev-vdW-DF2": 3.53, "HSE06": 3.01}, {"member": "9.9 per nm², or 3 for each (1×1) cell of the unreconstructed face (a tetragonal cell, with twice the cubic one's area)", "note": "Bonds cut: 1 Sr–O, 3 Sr–Cl, 1 Cl–H and 1 Ti–Cl. It had 2 of its 2 ligands already.", "r²SCAN+rVV10": 3.88, "RPBE": 2.3, "rev-vdW-DF2": 3.58, "HSE06": 3.03}, {"member": "14.9 per nm², or 9/2 for each (1×1) cell of the unreconstructed face (a tetragonal cell, with twice the cubic one's area)", "note": "Bonds cut: 4 Sr–O and 3 Ti–Cl. It had 1 of its 2 ligands, and took 1 from other atoms.", "r²SCAN+rVV10": 4.61, "RPBE": 2.01, "rev-vdW-DF2": 4.26, "HSE06": 3.1}], "agreement": {"margin": 0.03, "all methods": {"on_each_member's_sign": {"agree": 4, "disagree": 0}, "on_each_pair's_order": {"agree": 2, "disagree": 2, "too_close_to_tell": 2}}, "RPBE against r²SCAN+rVV10": {"on_each_member's_sign": {"agree": 4, "disagree": 0}, "on_each_pair's_order": {"agree": 2, "disagree": 2, "too_close_to_tell": 2}, "mean_difference": -2.04, "mean_absolute_difference_as_percent_of_the_mean_size": 48.5, "mean_absolute_difference_in_changes_between_members_as_percent_of_their_mean_size": 118.5}, "rev-vdW-DF2 against r²SCAN+rVV10": {"on_each_member's_sign": {"agree": 4, "disagree": 0}, "on_each_pair's_order": {"agree": 5, "disagree": 0, "too_close_to_tell": 1}, "mean_difference": -0.363, "mean_absolute_difference_as_percent_of_the_mean_size": 8.6, "mean_absolute_difference_in_changes_between_members_as_percent_of_their_mean_size": 15.2}, "HSE06 against r²SCAN+rVV10": {"on_each_member's_sign": {"agree": 4, "disagree": 0}, "on_each_pair's_order": {"agree": 4, "disagree": 1, "too_close_to_tell": 1}, "mean_difference": -1.06, "mean_absolute_difference_as_percent_of_the_mean_size": 25.2, "mean_absolute_difference_in_changes_between_members_as_percent_of_their_mean_size": 77.0}}}, {"quantity": "the energy to take off TiCl₄(g), in eV", "methods_and_checks": ["r²SCAN+rVV10. Each value is one local removal from the lowest structure that a search found, with ligands from within 5 Å. What stays behind was only relaxed, so a value is an upper bound, and can jump by several eV between members with the atom that was within reach and how well its hole heals. All the methods share those structures, so their agreement doesn't make such a jump a trend in etching. None has been checked against a measurement. RPBE, rev-vdW-DF2 and HSE06 are single points on the r²SCAN+rVV10 structures and lattice, and of those only rev-vdW-DF2 has dispersion. The cell keeps the untreated lattice, so a modified layer can be strained. Energies have no zero-point, thermal or spin–orbit terms, and none is a barrier."], "members": [{"member": "5.0 per nm², or 3/2 for each (1×1) cell of the unreconstructed face (a tetragonal cell, with twice the cubic one's area)", "note": "Bonds cut: 5 Ti–O, 5 Sr–Cl and 3 Ti–Cl. It had 1 of its 4 ligands, and took 3 from other atoms. With the rest in its lowest known form it would be 6.02 eV in r²SCAN+rVV10.", "r²SCAN+rVV10": 7.11, "RPBE": 3.5, "rev-vdW-DF2": 6.15, "HSE06": 5.48}, {"member": "7.4 per nm², or 9/4 for each (1×1) cell of the unreconstructed face (a tetragonal cell, with twice the cubic one's area)", "note": "Bonds cut: 2 Sr–Cl, 1 Cl–H, 2 Ti–Cl and 5 Ti–O. It had 1 of its 4 ligands, and took 3 from other atoms. With the rest in its lowest known form it would be 3.91 eV in r²SCAN+rVV10.", "r²SCAN+rVV10": 5.42, "RPBE": 1.95, "rev-vdW-DF2": 4.63, "HSE06": 3.97}, {"member": "9.9 per nm², or 3 for each (1×1) cell of the unreconstructed face (a tetragonal cell, with twice the cubic one's area)", "note": "Bonds cut: 2 Cl–H, 2 Sr–Cl, 3 Ti–Cl and 5 Ti–O. It had 1 of its 4 ligands, but by the net change it left 1 of those behind, and took 4 from other atoms.", "r²SCAN+rVV10": 3.82, "RPBE": 1.06, "rev-vdW-DF2": 3.21, "HSE06": 2.47}, {"member": "14.9 per nm², or 9/2 for each (1×1) cell of the unreconstructed face (a tetragonal cell, with twice the cubic one's area)", "note": "Bonds cut: 3 Ti–O, 3 Ti–Cl and 1 Sr–Cl. It had 2 of its 4 ligands, and took 2 from other atoms.", "r²SCAN+rVV10": 2.57, "RPBE": -0.37, "rev-vdW-DF2": 2.06, "HSE06": 1.07}], "agreement": {"margin": 0.03, "all methods": {"on_each_member's_sign": {"agree": 3, "disagree": 1}, "on_each_pair's_order": {"agree": 6, "disagree": 0}}, "RPBE against r²SCAN+rVV10": {"on_each_member's_sign": {"agree": 3, "disagree": 1}, "on_each_pair's_order": {"agree": 6, "disagree": 0}, "mean_difference": -3.19, "mean_absolute_difference_as_percent_of_the_mean_size": 67.5, "mean_absolute_difference_in_changes_between_members_as_percent_of_their_mean_size": 20.2}, "rev-vdW-DF2 against r²SCAN+rVV10": {"on_each_member's_sign": {"agree": 4, "disagree": 0}, "on_each_pair's_order": {"agree": 6, "disagree": 0}, "mean_difference": -0.717, "mean_absolute_difference_as_percent_of_the_mean_size": 15.2, "mean_absolute_difference_in_changes_between_members_as_percent_of_their_mean_size": 10.1}, "HSE06 against r²SCAN+rVV10": {"on_each_member's_sign": {"agree": 4, "disagree": 0}, "on_each_pair's_order": {"agree": 6, "disagree": 0}, "mean_difference": -1.48, "mean_absolute_difference_as_percent_of_the_mean_size": 31.3, "mean_absolute_difference_in_changes_between_members_as_percent_of_their_mean_size": 5.8}}}]}